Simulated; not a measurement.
{"formula": "Ba8Y3Pt4O18", "space_group": "Pm-3m", "property": "band gap", "method": {"name": "HSE06, without phonons or spin–orbit coupling", "program": "dft", "known_error": "In our tests HSE06 and r²SCAN disagreed on which magnets are half-metals, as on Co₂MnSi and Co₂FeSi, and we have no test of one spin's gap against measurement."}, "notes": ["HSE06 exaggerates a metal's splitting of the spins, and can make a half-metal of one that really has no such gap, or no moments.", "The calculation keeps the crystal's symmetry, so it could miss a gap that needs orbitals or charges to order, or atoms to pair.", "Spin–orbit coupling, which is left out, can open a gap in a partly filled 4d or 5d shell.", "The remaining notes are on the crystal's structure and ground state.", "Without a U, r²SCAN can turn an insulating oxide or halide with moments into a metal.", "r²SCAN can give a metal moments that are too large, or that the real one lacks, and can choose the wrong order."], "values": {"band_gap_eV": 0.0, "gap_of_one_spin_eV": 1.73, "sizes_of_the_largest_moments_within_atomic_spheres_μB": {"Pt": 0.15}}, "structure": {"cell": {"a": 8.391}, "sites": [["Ba", "8g", 0.2629, 0.2629, 0.2629], ["Y", "3c", 0, 0.5, 0.5], ["Pt", "1b", 0.5, 0.5, 0.5], ["Pt", "3d", 0.5, 0, 0], ["O", "6f", 0.262, 0.5, 0.5], ["O", "12h", 0.2378, 0.5, 0]], "relaxed_in": "r²SCAN", "starting_structure": "a guess, made by putting other elements into another crystal's structure, and relaxing or resizing it with learned potentials"}, "ground_state": {"method": "r²SCAN", "program": "dft", "energy_above_hull_meV_per_atom": 1, "band_gap_eV": 0.0, "band_gap_with_spin_orbit_eV": 0.0, "magnetic_order": "ferromagnetic", "kind_of_order_is_decided_in_this_method": false}, "notes_on_the_results": {"notes": ["It is a half-metal in HSE06: the majority spin has a gap of 1.73 eV, with the Fermi level about 0.5 eV above the gap's lower edge.", "In r²SCAN it is a half-metal too.", "The remaining notes are on the crystal's structure and ground state.", "The ground state's Fermi level lies less than 0.1 eV below a gap of about 0.6 eV, with 1 hole between them for every 33 atoms.", "Spin–orbit coupling takes the ground state's density of states at the Fermi level from 0.41 to 0.56 per eV per atom."]}, "run_times": {"this_property": ["HSE06 single point with band energies (33 atoms, 32 k-points, bands at 3 k-points, spin-polarised): 77 s on 32 vCPUs (Intel Xeon).", "PBEsol+U single point (33 atoms, 4 k-points, spin-polarised): 7 s on 4 vCPUs (AMD EPYC).", "HSE06 single point (33 atoms, 32 k-points, spin-polarised): 70 s on 16 vCPUs (AMD EPYC).", "Together these used 60 vCPU-minutes."]}}